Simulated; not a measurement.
{"formula": "Ca2Au3Al", "space_group": "Cm", "property": "Bader charges", "method": {"name": "r²SCAN, with Bader's analysis of the density", "program": "our DFT code", "known_error": "In our tests on over 100 crystals, our DFT code's and VASP's mean charges of an element differed by 0.01 e in the median, and by about 0.3 e at most, in perchlorates, where our DFT code's match a calculation with all the electrons."}, "notes": ["Sites are numbered by element in the order of the structure's list, and are given only where an element's atoms differ by 0.05 e or more.", "A Bader charge is not an oxidation state: in a salt it's usually smaller, and in an alloy it also counts how the atoms share the space.", "Our own script averages the atoms' charges, and gives any maximum of the density on a bond between two like atoms of a non-metal or metalloid to those atoms.", "Electrons between the atoms, as in an electride, count as an atom's unless the density has a maximum there.", "The values leave out spin–orbit coupling."], "values": {"mean_charges_e": {"Ca": 1.43, "Au": -1.43, "Al": 1.43}, "charges_of_unlike_sites_e": {"Au1": -1.81, "Au2": -1.29, "Au3": -1.2}, "mean_basin_volumes_Å3": {"Ca": 13.9, "Au": 30.9, "Al": 11.1}}, "structure": {"cell": {"a": 10.725, "b": 4.479, "c": 7.272, "beta": 131.18}, "sites": [["Ca", "2a", 0, 0, 0], ["Ca", "2a", 0.1061, 0, 0.6177], ["Au", "2a", 0.3759, 0, 0.5829], ["Au", "2a", 0.4253, 0, 0.2123], ["Au", "2a", 0.7125, 0, 0.0275], ["Al", "2a", 0.7271, 0, 0.4033]], "relaxed_in": "r²SCAN", "starting_structure": "a guess, made by putting other elements into another crystal's structure, and relaxing or resizing it with learned potentials"}, "ground_state": {"method": "r²SCAN", "program": "our DFT code", "energy_above_hull_meV_per_atom": 18, "magnetic_order": "none"}, "run_times": {"this_property": ["Our DFT code, r²SCAN single point with Bader charges (6 atoms, 756 k-points): 38 s on 4 vCPUs (AMD EPYC)."]}}